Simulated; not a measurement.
{"material": "I-42m Zr₃GeO₈(001) on Fm-3m Cs₂SnCl₆(100)", "family": "junctions of semiconductors and insulators", "design": {"substrate": "Cs2SnCl6", "film": "Zr3GeO8", "fit": 1}, "method": "One abrupt interface between two stoichiometric slabs in vacuum, at 0 K, with the film strained to the substrate. Each crystal was relaxed beforehand in r²SCAN+rVV10 in VASP. The learned potential PET-MAD ranked its faces and endings, and with D3 chose the arrangement, and but for a ferromagnet set the film's thinning and inner displacements and each slab's far face, which DFT holds as they are. r²SCAN+rVV10 in our DFT code (PAW, 480 eV, dipole correction) relaxed up to 6 Å on each side of the interface, and the same atoms of each slab alone, for up to three pairs of endings. The values are those of the pair with the highest work of separation less what its two cuts cost in the potential. Band edges are those of the unstrained bulk crystals in HSE06, plus any spin–orbit shift from r²SCAN in VASP, lined up by the atoms' potentials in each slab's middle, and followed to the interface along any field there.", "check_against_measurements": {"summary": "The valence offsets were compared with published measurements on 103 pairs, whatever face was measured, and the conduction offsets on 40, many of them derived from measured gaps. They were 0.91 and 0.93 eV off (root mean square). Half of the valence offsets were within 0.38 eV, but 19 missed by over 1 eV, and the worst by 3.9 eV. Sorted afterwards, those with a face that is said to be made neutral by a partly filled plane, or with a warning of a field, did no better than predicting no change, and those with a gap of over 6 eV were about 1.2 eV off. The work and the dipole are unchecked. About a fifth of the library was added after this comparison: most of its magnets, ordered alloys and semimetals, every crystal of over 24 atoms, and those with Pr, Nd or a noble gas.", "properties": {"valence offset": {"bar": "missed, with a mean error in a change of 0.92 eV, against a bar of 0.35 and 1.76 for predicting no change", "least_change_taken_as_resolved": "0.95 eV"}, "conduction offset": {"bar": "missed, with a mean error in a change of 0.70 eV, against a bar of 0.35 and 1.42 for predicting no change", "least_change_taken_as_resolved": "0.95 eV"}}}, "known_limit": "An outer plane is only partly filled on Cs₂SnCl₆(100) (which keeps CsCl of a plane of Cs₂Cl₂). Such a face's bare levels may be far from a real surface's, and so may the line-up where the crystals hardly bond. The comparison with measurements didn't count these among its partly filled polar planes. Where a line on other endings gives only their values, their warnings weren't printed. Such an ending may have a field, charge in its bands, next to no gap or rearranged atoms, as about half of those in a test of junctions did. Our DFT code often warns that a k-mesh, which is shifted off Γ, lacks the crystal's symmetry. For 107 bulk crystals with that warning, the HSE06 gaps were within 0.1 eV of VASP's. Its effect on the slabs is untested.", "warnings": ["Nothing tests whether the two crystals would react, or whether this interface could be grown. Other faces, endings or oxygen contents can give very different values."], "substrate": {"formula": "Cs2SnCl6", "space_group": "Fm-3m", "lattice_lengths_A": [10.288, 10.288, 10.288], "face": "(100)", "cells_in_the_ending": 1, "outer_planes_before_relaxing": "CsCl, SnCl₄ at 2.6 Å", "hse06_gap_eV": 3.92, "spin_orbit_coupling_included": true, "bare_ionisation_energy_eV": 6.62, "bare_electron_affinity_eV": 2.7}, "film": {"formula": "Zr3GeO8", "space_group": "I-42m", "lattice_lengths_A": [5.009, 5.009, 10.454], "face": "(001)", "cells_in_the_ending": 1, "outer_planes_before_relaxing": "O₂, ZrGe at 0.9 Å, O₂ at 1.9 Å, O₂ at 2.6 Å", "hse06_gap_eV": 5.72, "spin_orbit_coupling_included": true, "bare_ionisation_energy_eV": 8.67, "bare_electron_affinity_eV": 2.95}, "fit": "2 cells of Zr₃GeO₈(001) on 1 of Cs₂SnCl₆(100), with [1-10] along [011], in 52.9 Å² and 132 atoms; the film is strained by +2.7% and +2.7% in the plane and −1.5% along its normal", "values": {"valence_offset_eV": -0.57, "conduction_offset_eV": 1.23, "work_of_separation_J_per_m2": 0.25, "shortest_distance_across_A": 3.06, "interface_dipole_eV": 1.48, "alignment": "straddling (type I), with the lower conduction edge in Cs₂SnCl₆ and the higher valence edge in Cs₂SnCl₆"}, "standard_errors": {"work_of_separation_J_per_m2": 0.04, "valence_offset_eV": 0.64, "conduction_offset_eV": 0.64, "interface_dipole_eV": 0.59, "shortest_distance_across_A": 0.1}, "definitions": {"valence_offset_eV": "The film's valence edge less the substrate's.", "conduction_offset_eV": "The film's conduction edge less the substrate's.", "work_of_separation_J_per_m2": "The energy to part the interface into two relaxed slabs, with the film still strained.", "shortest_distance_across_A": "The shortest distance between an atom of the substrate and one of the film.", "interface_dipole_eV": "How far joining raises the film's levels against the substrate's, from where a common vacuum level puts them.", "standard_errors": "Rough allowances for tied endings, a field in a slab or charge in r²SCAN's bands. They aren't statistical, and leave out the method's own error."}, "search": ["the learned potential PET-MAD, with D3's dispersion, relaxed 32 placings of 2 pairs of endings, and has a work of separation of 0.24 J/m² for this one", "Cs₂SnCl₆ ends, before relaxing and in one cell of its face, in CsCl, SnCl₄ at 2.6 Å", "Zr₃GeO₈ ends, before relaxing and in one cell of its face, in O₂, ZrGe at 0.9 Å, O₂ at 1.9 Å, O₂ at 2.6 Å"], "other_endings": ["in the same DFT with Zr₃GeO₈ ending in O₂, Zr₂ at 1.0 Å, O₂ at 1.9 Å, O₂ at 2.6 Å, which ranks 0.08 J/m² behind: valence offset −1.86 eV, conduction offset −0.06 eV, dipole +0.30 eV and work of separation 0.17 J/m²", "another pair of endings ties with the first, in this ranking or in the potential's alone, so its values could have come first"], "bonding": "shortest distance across 3.06 Å (Zr–Cl, the film's atom first); contacts within 1.17 times their covalent radii and 0.7 Å of both atoms' shortest: Zr–Cl 1.9 per nm² at 3.06 Å, O–Cs 5.7 per nm² at 3.18–3.60 Å, Ge–Cs 1.9 per nm² at 3.42 Å, Zr–Cs 1.9 per nm² at 3.88 Å", "structure": {"cell_A": [[7.274, 0.0, 0.0], [0.0, 7.274, 0.0], [0.0, 0.0, 56.0]], "symbols": "Cs Cl Sn Cl Cl Cl Cl Cl Cs Cs Cl Sn Cl Cl Cl Cl Cl Cs Cs Cl Sn Cl Cl Cl Cl Cl Cs Cs Cl Sn Cl Cl Cl Cl Cl Cs O O Zr Zr O O O O Zr Ge O O O O Zr Zr O O O O Zr Ge O O O O Zr Zr O O O O Zr Ge O O O O Zr Zr O O O O Zr Ge O O O O Zr Zr O O O O Zr Ge O O O O Zr Zr O O O O Zr Ge O O O O Zr Zr O O O O Zr Ge O O O O Zr Zr O O O O Zr Ge O O", "substrate_atoms": 36, "positions_from_the_learned_potential_A": [[3.63, 7.27, 7.01], [3.63, 3.63, 6.81], [3.64, 3.63, 9.28], [1.91, 5.37, 9.29], [5.36, 1.9, 9.29], [1.91, 1.9, 9.29], [5.36, 5.36, 9.29], [3.64, 3.64, 11.73], [0.0, 3.64, 11.87], [3.64, 7.27, 11.93], [7.27, 7.27, 12.03], [0.0, 0.0, 14.49], [5.54, 1.73, 14.49], [1.73, 5.54, 14.49], [5.54, 5.54, 14.49], [1.73, 1.73, 14.49], [0.0, 0.0, 16.94], [3.64, -0.0, 17.06], [0.0, 3.64, 17.06], [3.64, 3.64, 17.18], [3.64, 3.64, 19.63], [1.9, 5.37, 19.63], [5.37, 1.9, 19.63], [1.9, 1.9, 19.63], [5.37, 5.37, 19.63], [3.63, 3.63, 22.08], [0.0, 3.62, 22.24], [3.63, 7.27, 22.29], [0.02, 7.26, 22.38], [7.27, 7.25, 24.85], [5.52, 1.68, 24.79], [1.71, 5.52, 24.84], [5.52, 5.55, 24.77], [1.71, 1.7, 24.86], [7.21, 7.23, 27.36], [7.09, 3.63, 27.08], [3.18, 3.87, 49.19], [6.58, 3.87, 49.19], [3.06, 5.69, 48.27], [3.06, 2.05, 48.27], [1.24, 2.43, 47.42], [1.24, 5.31, 47.42], [3.33, 3.88, 46.58], [6.43, 3.87, 46.58], [1.24, 3.88, 45.72], [4.88, 3.88, 45.69], [1.24, 5.96, 44.79], [1.25, 1.8, 44.79], [7.11, 3.87, 44.06], [2.65, 3.88, 44.06], [3.06, 2.06, 43.12], [3.06, 5.7, 43.13], [1.25, 6.11, 42.19], [1.24, 1.64, 42.19], [6.99, 3.89, 41.48], [2.77, 3.85, 41.48], [4.88, 3.88, 40.55], [1.24, 3.88, 40.55], [1.23, 2.35, 39.62], [1.26, 5.41, 39.62], [3.48, 3.87, 38.91], [6.29, 3.88, 38.91], [3.06, 5.7, 37.98], [3.06, 2.06, 37.98], [1.25, 2.47, 37.04], [1.24, 5.28, 37.04], [3.35, 3.89, 36.33], [6.41, 3.85, 36.33], [1.24, 3.88, 35.4], [4.88, 3.88, 35.4], [1.2, 5.98, 34.5], [1.26, 1.78, 34.49], [7.13, 3.85, 33.72], [2.65, 3.88, 33.73], [3.09, 2.07, 32.87], [3.17, 5.67, 32.8], [1.31, 5.92, 31.94], [1.33, 1.4, 31.96], [7.01, 3.5, 31.02], [2.91, 3.56, 31.08], [4.95, 3.59, 30.38], [1.35, 3.57, 30.16], [1.36, 1.95, 29.4], [1.33, 5.17, 29.4], [6.82, 0.24, 49.19], [2.95, 0.24, 49.19], [6.7, 2.05, 48.27], [6.7, 5.69, 48.27], [4.88, 6.07, 47.42], [4.88, 1.68, 47.42], [6.97, 0.25, 46.58], [2.79, 0.23, 46.58], [4.88, 0.24, 45.72], [1.24, 0.24, 45.69], [4.87, 2.32, 44.79], [4.89, 5.43, 44.79], [3.48, 0.24, 44.06], [6.29, 0.24, 44.06], [6.7, 5.7, 43.12], [6.7, 2.06, 43.13], [4.88, 2.47, 42.19], [4.88, 5.28, 42.19], [3.35, 0.26, 41.48], [6.41, 0.22, 41.48], [1.24, 0.24, 40.55], [4.88, 0.24, 40.55], [4.86, 5.98, 39.62], [4.9, 1.77, 39.62], [7.11, 0.24, 38.91], [2.65, 0.24, 38.91], [6.7, 2.06, 37.98], [6.7, 5.7, 37.98], [4.88, 6.11, 37.04], [4.88, 1.64, 37.04], [6.99, 0.26, 36.33], [2.77, 0.22, 36.33], [4.88, 0.24, 35.4], [1.24, 0.24, 35.4], [4.82, 2.33, 34.52], [4.89, 5.42, 34.5], [3.5, 0.2, 33.7], [6.3, 0.23, 33.71], [6.74, 5.71, 32.84], [6.83, 2.04, 32.82], [4.95, 2.25, 32.0], [4.96, 5.06, 31.99], [3.37, 7.12, 30.91], [6.53, 7.16, 30.95], [1.31, 7.24, 30.27], [4.96, 7.18, 30.01], [4.98, 5.47, 29.38], [4.95, 1.62, 29.42]], "relaxed_positions_A": [[3.63, 7.27, 7.01], [3.63, 3.63, 6.81], [3.64, 3.63, 9.28], [1.91, 5.37, 9.29], [5.36, 1.9, 9.29], [1.91, 1.9, 9.29], [5.36, 5.36, 9.29], [3.64, 3.64, 11.73], [0.0, 3.64, 11.87], [3.64, 7.27, 11.93], [7.27, 7.27, 12.03], [0.0, 0.0, 14.49], [5.54, 1.73, 14.49], [1.73, 5.54, 14.49], [5.54, 5.54, 14.49], [1.73, 1.73, 14.49], [0.0, 0.0, 16.94], [3.64, 0.0, 17.06], [0.0, 3.64, 17.06], [3.64, 3.64, 17.18], [3.64, 3.64, 19.63], [1.9, 5.37, 19.63], [5.37, 1.9, 19.63], [1.9, 1.9, 19.63], [5.37, 5.37, 19.63], [3.63, 3.63, 22.09], [0.0, 3.62, 22.22], [3.63, 7.27, 22.26], [0.03, 7.26, 22.4], [7.27, 7.25, 24.85], [5.51, 1.67, 24.82], [1.7, 5.52, 24.89], [5.51, 5.55, 24.81], [1.7, 1.7, 24.9], [7.22, 7.23, 27.43], [7.08, 3.62, 27.05], [3.15, 3.89, 49.11], [6.56, 3.89, 49.11], [3.04, 5.71, 48.19], [3.03, 2.07, 48.19], [1.22, 2.45, 47.34], [1.21, 5.33, 47.34], [3.31, 3.9, 46.5], [6.4, 3.89, 46.5], [1.22, 3.89, 45.64], [4.85, 3.89, 45.61], [1.21, 5.98, 44.71], [1.23, 1.81, 44.71], [7.09, 3.89, 43.98], [2.62, 3.9, 43.98], [3.04, 2.08, 43.05], [3.04, 5.71, 43.05], [1.22, 6.12, 42.12], [1.21, 1.66, 42.11], [6.96, 3.91, 41.4], [2.75, 3.87, 41.4], [4.85, 3.89, 40.47], [1.22, 3.89, 40.47], [1.2, 2.36, 39.54], [1.24, 5.43, 39.54], [3.45, 3.89, 38.83], [6.26, 3.9, 38.83], [3.04, 5.71, 37.9], [3.04, 2.08, 37.9], [1.22, 2.49, 36.97], [1.21, 5.3, 36.97], [3.32, 3.91, 36.25], [6.38, 3.87, 36.25], [1.22, 3.89, 35.32], [4.85, 3.89, 35.32], [1.16, 5.99, 34.43], [1.24, 1.8, 34.42], [7.12, 3.86, 33.65], [2.64, 3.9, 33.66], [3.1, 2.09, 32.8], [3.18, 5.68, 32.7], [1.31, 5.94, 31.87], [1.34, 1.4, 31.89], [7.04, 3.51, 30.95], [2.92, 3.58, 31.03], [4.97, 3.59, 30.3], [1.37, 3.57, 30.09], [1.4, 1.96, 29.34], [1.36, 5.18, 29.35], [6.79, 0.25, 49.11], [2.92, 0.25, 49.11], [6.67, 2.07, 48.19], [6.67, 5.71, 48.19], [4.86, 6.09, 47.34], [4.85, 1.69, 47.34], [6.95, 0.26, 46.5], [2.76, 0.25, 46.5], [4.85, 0.26, 45.64], [1.22, 0.26, 45.61], [4.85, 2.34, 44.71], [4.86, 5.45, 44.71], [3.45, 0.25, 43.98], [6.26, 0.26, 43.98], [6.67, 5.71, 43.05], [6.67, 2.08, 43.05], [4.86, 2.49, 42.12], [4.85, 5.3, 42.11], [3.32, 0.27, 41.4], [6.38, 0.23, 41.4], [1.22, 0.26, 40.47], [4.85, 0.26, 40.47], [4.84, 6.0, 39.54], [4.87, 1.79, 39.54], [7.09, 0.25, 38.83], [2.62, 0.26, 38.83], [6.67, 2.08, 37.9], [6.67, 5.71, 37.9], [4.86, 6.12, 36.97], [4.85, 1.66, 36.97], [6.96, 0.27, 36.25], [2.75, 0.23, 36.25], [4.85, 0.26, 35.32], [1.22, 0.26, 35.32], [4.78, 2.34, 34.46], [4.87, 5.44, 34.43], [3.48, 0.21, 33.62], [6.29, 0.25, 33.63], [6.76, 5.73, 32.76], [6.85, 2.04, 32.73], [4.96, 2.27, 31.93], [4.98, 5.05, 31.92], [3.39, 7.12, 30.83], [6.54, 7.18, 30.89], [1.32, 7.24, 30.17], [4.98, 7.2, 29.93], [5.0, 5.47, 29.32], [4.97, 1.64, 29.36]], "largest_force_eV_per_A": 0.069}, "notes_on_the_results": {"warnings": ["In the slab of Zr₃GeO₈, the elements' potentials have shifted from the bulk's by amounts that differ by 0.33 eV, and their mean places its edges."]}, "run_times": ["structure search with the learned potential PET-MAD and D3 (132 atoms): 456 s on 16 vCPUs (AMD EPYC).", "r²SCAN+rVV10 potentials and edges of a bulk crystal in our DFT code, 2 runs (9 to 12 atoms): 6 to 9 s each on 16 vCPUs (AMD EPYC, Intel Xeon).", "HSE06 band edges of a bulk crystal in our DFT code, 2 runs (9 to 12 atoms): 10 to 13 s each on 16 vCPUs (AMD EPYC).", "r²SCAN+rVV10 relaxation of a slab in our DFT code, 5 runs (36 to 132 atoms): 22 to 497 s each on 16 vCPUs (AMD EPYC, Intel Xeon).", "r²SCAN+rVV10 single point of a slab in our DFT code, 5 runs (36 to 132 atoms): 19 to 166 s each on 16 vCPUs (AMD EPYC)."]}